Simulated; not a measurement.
{"property": "local vibrational modes of a defect", "host": "Hf₀.₅Zr₀.₅O₂ in hafnia's polar orthorhombic form, with Hf and Zr in alternate (001) planes", "formula": "HfZrO4", "defect": "F on a site of O paired with Si on a site of Hf", "symbol": "F_O–Si_Hf", "charge": "-1", "space_group_of_the_host": "Pc", "series": ["Local modes of F on a site of O paired with another defect, in Hf₀.₅Zr₀.₅O₂ in hafnia's polar orthorhombic form, with Hf and Zr in alternate (001) planes", "Local modes of F_O–Si_Hf in Hf₀.₅Zr₀.₅O₂ in hafnia's polar orthorhombic form, with Hf and Zr in alternate (001) planes, by charge", "Local modes of F_O–Si_Hf(-1) across hosts"], "method": "Every value is calculated by DFT, and not measured, in the plane-wave PAW program VASP 6.6.1, and is in the meta-GGA r²SCAN unless it's under another method's name. The cell has 96 sites, on the lattice of r²SCAN in our DFT code, with one mean-value k-point, a cutoff of 500 eV and the PAW files F_GW_new, Hf_sv_GW, O_GW_new, Si and Zr_sv_GW. Its charge has a uniform background, and its forces no correction for that. Each run began with a rough one in PBEsol, from neutral atoms, whose mismatch in charge can set off a BRMIX warning there. The form and spin that it starts from were the lowest at this charge in HSE06, in a search of many sites, shapes and spins in our DFT code, on an earlier build, in which this charge is stable for some Fermi levels. That leaves out states whose carrier spreads into the host's bands. Such a search misses a lower form in about 4% of cases. r²SCAN relaxed that start, and moved each light atom (Si#2 and F#1) by ±0.02 Å along three axes. The other force constants began as the perfect supercell's in r²SCAN, with guessed springs for new bonds. Those that a local mode needs were then calculated, by further moves along it, until at least 95% of it lay along calculated moves. That analysis is by our own code. To compare methods, the screened hybrid HSE06 and the GGAs PBEsol and RPBE were each set to relax the defect in that cell, and to move one light atom there along its stiffest axis. All keep that one lattice. Each method's own would change its values. There is no dispersion term, spin–orbit coupling, temperature or zero-point expansion of the lattice.", "lab_check": "For modes of heavier atoms, r²SCAN passed a check against 45 measured lines in semiconductors, with none in an oxide. It found no mode for one. Its harmonic values of the rest were 2.0% off on average and 9% at worst, and its changes between defects in one host were 8% off, with the right sign in 269 of the 270 that were over 3%. HSE06 was about 2% off, and PBEsol and RPBE 3 to 4% too low. Over both H and heavier atoms, 45 isotope shifts were 4.6% off. Most of the measured lines were read in abstracts, reviews and tables, and no mode in a gap of the host's bands was among them.", "known_error": "In 95 defects in oxides, nitrides and other crystals with wide gaps, a cell of about twice this size changed local modes by 0.5% on average and 2.6% at most, but for one that relaxed otherwise. A 2×2×2 k-mesh changed those of about 120 defects by 0.2% on average and 3% at most. Harder PAW files at 950 eV changed 115 defects' modes by 0.5% on average and 7% at most. Moving every atom changed three defects' by at most 0.2%. A mode near a band's edge can count as local in one cell and not in another, and one can be missed if it's weakly localised, above all in a gap, or if it lies mostly on a displaced neighbour. Under 1,000 cm⁻¹ HSE06's values, which come from its forces, are now and then rough. ", "definitions": "A local mode here lies outside the perfect crystal's phonon bands (over 1% above their top, or in a gap and 2.5% clear of them), and has at least 30% of its kinetic energy on the light atoms and their neighbours. The defect's other atoms may have modes of their own, which are given apart, and only where they were calculated and lie over 2% above the bands. The point group is that of the atoms within about 3 Å of the defect, to 0.05 Å. Modes that it makes degenerate are given as one, at their mean, since the cell's shape and its k-points can split them, and can lower the point group too. Wavenumbers are harmonic unless they're called anharmonic, and are for each element's commonest isotope. Whether a mode shows in infrared absorption or Raman scattering isn't calculated. A light atom's force constants and own wavenumbers are with every other atom held, along its three principal axes, and aren't lines of a spectrum. Its quartiles are those of the wavenumbers among which its kinetic energy along that axis is shared once all atoms move. Inside the host's bands these are rough, since they rest mostly on the perfect crystal's force constants, and are no sharp lines. A small v is a vacancy.", "notes": ["In the search this charge was stable over less than 0.15 eV of Fermi levels in HSE06 and not stable in r²SCAN, so it may not occur in equilibrium."], "structure_in_r²SCAN": {"shape": "One F lies 0.61 Å from a 4-fold site of O, with 1 Hf at 2.10 Å, 2 Zr at 2.15 to 2.37 Å and 3 O at 2.43 to 2.51 Å. One Si lies 0.52 Å from a 7-fold site of Hf, with 3 O at 1.73 to 1.80 Å. Those two atoms are 2.94 Å apart.", "point_group": "C1", "atoms_Å": {"F#1": "0.000 0.000 0.000", "Si#2": "-1.188 2.327 1.349", "O#3": "-2.145 3.663 0.824", "O#4": "0.383 2.917 0.722", "O#5": "-0.834 2.865 3.031", "Hf#6": "1.329 -0.567 1.526", "Zr#7": "-1.805 -0.482 -1.064", "Zr#8": "0.925 1.885 -1.105", "O#9": "-0.147 0.527 -2.368", "O#10": "2.265 0.886 0.218", "O#11": "0.449 -2.311 0.856"}, "largest_force_left_eV/Å": 0.007}, "electrons_in_r²SCAN": {"net_spin_μB": 0, "least_gap_within_one_spin_at_the_k_point_eV": 1.47, "energies_of_other_net_spins_above_it_unrelaxed_eV": {"2 μB": 1.52}}, "top_of_the_host's_phonon_bands_in_r²SCAN": "784 cm⁻¹, from the force constants of a perfect cell of 144 sites. Those lack the long-range field of the longest longitudinal optical waves, which may lie higher, or in a gap. Without that field a gap among the optical bands can also close, and a mode in it then isn't listed.", "local_modes": "In r²SCAN none was found about Si#2 and F#1, whose motion is shared among the host's own modes, or only weakly localised.", "light_atoms_in_r²SCAN": [{"atom": "Si#2", "neighbours_Å": {"O#3": 1.726, "O#4": 1.791, "O#5": 1.801}, "principal_axes": [{"axis": "-0.58 0.80 -0.16", "force_constant_eV/Å²": 21.4, "own_wavenumber_cm⁻¹": 456, "quartiles_cm⁻¹": [320, 390, 510]}, {"axis": "0.58 0.54 0.61", "force_constant_eV/Å²": 16.6, "own_wavenumber_cm⁻¹": 402, "quartiles_cm⁻¹": [300, 390, 430]}, {"axis": "0.57 0.26 -0.78", "force_constant_eV/Å²": 13.2, "own_wavenumber_cm⁻¹": 359, "quartiles_cm⁻¹": [240, 340, 400]}]}, {"atom": "F#1", "neighbours_Å": {"Hf#6": 2.101, "Zr#7": 2.15, "Zr#8": 2.373, "O#9": 2.43, "O#10": 2.442, "O#11": 2.505}, "principal_axes": [{"axis": "-0.72 0.08 -0.69", "force_constant_eV/Å²": 17.3, "own_wavenumber_cm⁻¹": 498, "quartiles_cm⁻¹": [430, 500, 550]}, {"axis": "0.52 0.73 -0.45", "force_constant_eV/Å²": 7.62, "own_wavenumber_cm⁻¹": 330, "quartiles_cm⁻¹": [240, 280, 350]}, {"axis": "-0.47 0.68 0.56", "force_constant_eV/Å²": 3.71, "own_wavenumber_cm⁻¹": 231, "quartiles_cm⁻¹": [150, 190, 240]}]}], "own_wavenumber_of_F#1_along_its_stiffest_axis": {"by_method_cm⁻¹": {"r²SCAN": 498, "HSE06": 472, "PBEsol": 459, "RPBE": 479}, "methods'_range_as_%_of_their_mean": 8.0}, "bonds_by_method_Å": {"mean from Si#2 to O#3 and O#4": {"r²SCAN": 1.758, "HSE06": 1.768, "PBEsol": 1.794, "RPBE": 1.797}, "F#1–Hf#6": {"r²SCAN": 2.101, "HSE06": 2.121, "PBEsol": 2.124, "RPBE": 2.12}}, "host_crystal": {"primitive_cell_Å": ["0.0000 5.0511 0.0000", "-0.0077 0.0000 5.0781", "5.2654 0.0000 -0.0080"], "supercell_matrices": {"96 sites": [[0, 0, 2], [1, 2, 0], [-2, 0, 1]]}}, "run_times": ["r²SCAN relaxation, force constants and local modes, in VASP, in the small cell (96 atoms): 4,135 s on 16 vCPUs (AMD EPYC).", "HSE06 relaxation and displacements, in VASP, in the small cell (96 atoms): 8,804 s on 32 vCPUs (AMD EPYC).", "PBEsol relaxation and displacements, in VASP, in the small cell (96 atoms): 1,577 s on 16 vCPUs (AMD EPYC).", "RPBE relaxation and displacements, in VASP, in the small cell (96 atoms): 2,324 s on 16 vCPUs (AMD EPYC).", "r²SCAN single point at another spin, in VASP, in the small cell (96 atoms): 371 s on 16 vCPUs (Intel Xeon)."]}